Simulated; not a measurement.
{"series": "Clusters of 2 atoms on bare AlN(10-10)", "what_changes": "the metal", "about": "These values are gathered from the members' own records, and the series may have further members that aren't given here. A pair of members is compared in the methods that have both. The methods disagree on it if two put it in opposite orders, each by more than any stated margin, and it's otherwise too close to tell if one is within that margin. Signs are counted likewise. A percentage is null where the mean size is within the margin. Agreement between methods doesn't show that they're right.", "quantities": [{"quantity": "binding per atom, against lone adatoms, in eV", "methods_and_checks": ["Slab DFT in our DFT code, on the lowest flat and heaped clusters that a search with learned potentials and DFT found. Each semilocal method relaxed those, and any hybrid's or VASP's values are single points. A positive binding is a gain. One that breaks or much stretches a bond of the slab counts as reacted, and is used only where no other was found, or where most clusters react. A cluster is heaped if an atom sits on top of others, or stands over 1.2 Å above one and clearly further from the slab, so an upright one counts. Any other is called flat, and can be tilted, puckered or even three-dimensional. Either may be a saddle. This method missed our own marks against measurements. In r²SCAN+rVV10, dimers' binding on metals had a median error of 47% (0.09 eV; always guessing the measured median gives 34%), too strong in 6 of 14, with the right sign in 10 of 11 changes over 0.1 eV. Lone atoms' binding, nearly all on metals, had a median error of 26% (0.53 eV; always guessing the measured median gives 15%), too strong in 21 of 26, with the right sign in 48 of 62 changes over 0.1 eV. Whether the flat cluster of six is the lower gave the observed wetting in 50 of 59 pairs, and wrongly said 'wets' in 9 and 'does not wet' in 0, while guessing that metals alone are wetted gets 50. No nitride, silica or passivated face was among these. The search can miss a form's lowest cluster, and the slab, its mesh or a sheet's cell can be too small. A search of twice the effort from another seed, on 25 random pairs whose surface mostly stays intact, ended over 0.1 eV lower for 8 of 129 structures and as much higher for 1 (by at most 1.2 eV, or 11% of that one's binding against free atoms). It found 6 forms that the first hadn't, and missed 3. With a denser mesh (and a metal one layer thicker) or a wider sheet, the binding per atom of 12 clusters of four against free atoms moved by at most 0.09 eV (2%). Heaped less flat moved by at most 0.11 eV (10% of its mean size), but for one case whose new search missed the lowest heap, by 2.0 eV."], "members": [{"member": "Ag", "r²SCAN+rVV10": 0.59, "PBEsol": 0.69, "rev-vdW-DF2": 0.61, "HSE06+D3(BJ)": 0.61}, {"member": "Au", "r²SCAN+rVV10": 0.61, "PBEsol": 0.74, "rev-vdW-DF2": 0.66, "HSE06+D3(BJ)": 0.65}, {"member": "Bi", "r²SCAN+rVV10": 0.64, "PBEsol": 0.78, "rev-vdW-DF2": 0.72, "HSE06+D3(BJ)": 0.71}, {"member": "Co", "note": "In PBEsol and rev-vdW-DF2 its lone adatom is another, from a wider search.", "r²SCAN+rVV10": 0.51, "PBEsol": 0.32, "rev-vdW-DF2": 0.44, "HSE06+D3(BJ)": 0.38}, {"member": "Cu", "note": "Its flat form's atoms differ in height by 0.9 Å, so that form isn't a level layer.", "r²SCAN+rVV10": 0.41, "PBEsol": 0.5, "rev-vdW-DF2": 0.49, "HSE06+D3(BJ)": 0.45}, {"member": "Fe", "note": "In PBEsol and rev-vdW-DF2 its lone adatom is another, from a wider search.", "r²SCAN+rVV10": 0.38, "PBEsol": 0.76, "rev-vdW-DF2": 0.76, "HSE06+D3(BJ)": -0.05}, {"member": "In", "note": "Its own record lists doubts.", "r²SCAN+rVV10": 0.09, "PBEsol": 0.23, "rev-vdW-DF2": 0.11, "HSE06+D3(BJ)": 0.1}, {"member": "Ir", "r²SCAN+rVV10": 1.02, "PBEsol": 1.0, "rev-vdW-DF2": 1.05, "HSE06+D3(BJ)": 0.9}, {"member": "Mg", "note": "Its own record lists doubts.", "r²SCAN+rVV10": 0.1, "PBEsol": 0.0, "HSE06+D3(BJ)": -0.02}, {"member": "Mn", "note": "Its own record lists doubts.", "r²SCAN+rVV10": 0.27, "PBEsol": 0.44, "rev-vdW-DF2": 0.29, "HSE06+D3(BJ)": 0.19}, {"member": "Mo", "r²SCAN+rVV10": 1.14, "PBEsol": 1.43, "rev-vdW-DF2": 1.43, "HSE06+D3(BJ)": 1.04}, {"member": "Nb", "note": "In PBEsol and rev-vdW-DF2 its lone adatom is another, from a wider search. Its own record lists doubts.", "r²SCAN+rVV10": 0.61, "PBEsol": 0.71, "rev-vdW-DF2": 0.69, "HSE06+D3(BJ)": 0.63}, {"member": "Ni", "note": "In rev-vdW-DF2 its lone adatom is another, from a wider search. Its own record lists doubts.", "r²SCAN+rVV10": 0.61, "PBEsol": 0.55, "rev-vdW-DF2": 0.49, "HSE06+D3(BJ)": 0.53}, {"member": "Pd", "note": "Its own record lists doubts.", "r²SCAN+rVV10": 0.19, "PBEsol": 0.21, "rev-vdW-DF2": 0.17, "HSE06+D3(BJ)": 0.11}, {"member": "Pt", "note": "Its own record lists doubts.", "r²SCAN+rVV10": 0.31, "PBEsol": 0.27, "rev-vdW-DF2": 0.2, "HSE06+D3(BJ)": 0.2}, {"member": "Re", "note": "In PBEsol and rev-vdW-DF2 its lone adatom is another, from a wider search. Its own record lists doubts.", "r²SCAN+rVV10": 1.67, "PBEsol": 1.75, "rev-vdW-DF2": 1.78, "HSE06+D3(BJ)": 1.56}, {"member": "Rh", "r²SCAN+rVV10": 0.5, "PBEsol": 0.55, "rev-vdW-DF2": 0.6, "HSE06+D3(BJ)": 0.37}, {"member": "Ru", "r²SCAN+rVV10": 0.99, "PBEsol": 0.89, "rev-vdW-DF2": 0.93, "HSE06+D3(BJ)": 0.77}, {"member": "Sb", "r²SCAN+rVV10": 0.71, "PBEsol": 0.84, "rev-vdW-DF2": 0.77, "HSE06+D3(BJ)": 0.77}, {"member": "Sn", "note": "Its own record lists doubts.", "r²SCAN+rVV10": 0.31, "PBEsol": 0.24, "rev-vdW-DF2": 0.24, "HSE06+D3(BJ)": 0.32}, {"member": "Ta", "note": "Its own record lists doubts.", "r²SCAN+rVV10": 0.61, "HSE06+D3(BJ)": 0.59}, {"member": "W", "r²SCAN+rVV10": 1.46, "PBEsol": 1.62, "rev-vdW-DF2": 1.64, "HSE06+D3(BJ)": 1.39}, {"member": "Zn", "r²SCAN+rVV10": -0.02, "PBEsol": 0.0, "rev-vdW-DF2": -0.02, "HSE06+D3(BJ)": -0.03}], "agreement": {"margin": 0.04, "all methods": {"on_each_member's_sign": {"agree": 20, "disagree": 1, "too_close_to_tell": 2}, "on_each_pair's_order": {"agree": 204, "disagree": 17, "too_close_to_tell": 32}}, "HSE06+D3(BJ) against r²SCAN+rVV10": {"on_each_member's_sign": {"agree": 20, "disagree": 1, "too_close_to_tell": 2}, "on_each_pair's_order": {"agree": 220, "disagree": 7, "too_close_to_tell": 26}, "mean_difference": -0.067, "mean_absolute_difference_as_percent_of_the_mean_size": 15.1, "mean_absolute_difference_in_changes_between_members_as_percent_of_their_mean_size": 24.5}, "PBEsol against r²SCAN+rVV10": {"on_each_member's_sign": {"agree": 20, "disagree": 0, "too_close_to_tell": 2}, "on_each_pair's_order": {"agree": 200, "disagree": 7, "too_close_to_tell": 24}, "mean_difference": 0.0645, "mean_absolute_difference_as_percent_of_the_mean_size": 19.6, "mean_absolute_difference_in_changes_between_members_as_percent_of_their_mean_size": 31.1}, "rev-vdW-DF2 against r²SCAN+rVV10": {"on_each_member's_sign": {"agree": 20, "disagree": 0, "too_close_to_tell": 1}, "on_each_pair's_order": {"agree": 182, "disagree": 8, "too_close_to_tell": 20}, "mean_difference": 0.05, "mean_absolute_difference_as_percent_of_the_mean_size": 15.0, "mean_absolute_difference_in_changes_between_members_as_percent_of_their_mean_size": 27.8}}}, {"quantity": "energy per atom over the bulk metal, in eV", "methods_and_checks": ["Slab DFT in our DFT code, on the lowest flat and heaped clusters that a search with learned potentials and DFT found. Each semilocal method relaxed those, and any hybrid's or VASP's values are single points. A positive binding is a gain. One that breaks or much stretches a bond of the slab counts as reacted, and is used only where no other was found, or where most clusters react. A cluster is heaped if an atom sits on top of others, or stands over 1.2 Å above one and clearly further from the slab, so an upright one counts. Any other is called flat, and can be tilted, puckered or even three-dimensional. Either may be a saddle. This method missed our own marks against measurements. In r²SCAN+rVV10, dimers' binding on metals had a median error of 47% (0.09 eV; always guessing the measured median gives 34%), too strong in 6 of 14, with the right sign in 10 of 11 changes over 0.1 eV. Lone atoms' binding, nearly all on metals, had a median error of 26% (0.53 eV; always guessing the measured median gives 15%), too strong in 21 of 26, with the right sign in 48 of 62 changes over 0.1 eV. Whether the flat cluster of six is the lower gave the observed wetting in 50 of 59 pairs, and wrongly said 'wets' in 9 and 'does not wet' in 0, while guessing that metals alone are wetted gets 50. No nitride, silica or passivated face was among these. The search can miss a form's lowest cluster, and the slab, its mesh or a sheet's cell can be too small. A search of twice the effort from another seed, on 25 random pairs whose surface mostly stays intact, ended over 0.1 eV lower for 8 of 129 structures and as much higher for 1 (by at most 1.2 eV, or 11% of that one's binding against free atoms). It found 6 forms that the first hadn't, and missed 3. With a denser mesh (and a metal one layer thicker) or a wider sheet, the binding per atom of 12 clusters of four against free atoms moved by at most 0.09 eV (2%). Heaped less flat moved by at most 0.11 eV (10% of its mean size), but for one case whose new search missed the lowest heap, by 2.0 eV."], "members": [{"member": "Ag", "r²SCAN+rVV10": 0.9, "PBEsol": 0.82, "rev-vdW-DF2": 0.71}, {"member": "Au", "r²SCAN+rVV10": 0.78, "PBEsol": 0.69, "rev-vdW-DF2": 0.57}, {"member": "Co", "note": "In PBEsol and rev-vdW-DF2 its lone adatom is another, from a wider search.", "r²SCAN+rVV10": 1.66, "PBEsol": 2.18, "rev-vdW-DF2": 1.92}, {"member": "Cu", "note": "Its flat form's atoms differ in height by 0.9 Å, so that form isn't a level layer.", "r²SCAN+rVV10": 1.23, "PBEsol": 1.19, "rev-vdW-DF2": 0.97}, {"member": "Fe", "note": "In PBEsol and rev-vdW-DF2 its lone adatom is another, from a wider search.", "r²SCAN+rVV10": 1.78, "PBEsol": 1.94, "rev-vdW-DF2": 1.73}, {"member": "Ir", "r²SCAN+rVV10": 2.72, "PBEsol": 2.86, "rev-vdW-DF2": 2.61}, {"member": "Mg", "note": "Its own record lists doubts.", "r²SCAN+rVV10": 0.18, "PBEsol": 0.28}, {"member": "Mo", "r²SCAN+rVV10": 2.66, "PBEsol": 2.74, "rev-vdW-DF2": 2.57}, {"member": "Nb", "note": "In PBEsol and rev-vdW-DF2 its lone adatom is another, from a wider search. Its own record lists doubts.", "r²SCAN+rVV10": 2.42, "PBEsol": 2.61, "rev-vdW-DF2": 2.47}, {"member": "Ni", "note": "In rev-vdW-DF2 its lone adatom is another, from a wider search. Its own record lists doubts.", "r²SCAN+rVV10": 1.4, "PBEsol": 1.57, "rev-vdW-DF2": 1.37}, {"member": "Pd", "note": "Its own record lists doubts.", "r²SCAN+rVV10": 1.2, "PBEsol": 1.18, "rev-vdW-DF2": 1.02}, {"member": "Pt", "note": "Its own record lists doubts.", "r²SCAN+rVV10": 1.57, "PBEsol": 1.67, "rev-vdW-DF2": 1.49}, {"member": "Re", "note": "In PBEsol and rev-vdW-DF2 its lone adatom is another, from a wider search. Its own record lists doubts.", "r²SCAN+rVV10": 3.56, "PBEsol": 3.64, "rev-vdW-DF2": 3.41}, {"member": "Rh", "r²SCAN+rVV10": 1.92, "PBEsol": 2.04, "rev-vdW-DF2": 1.84}, {"member": "Ru", "r²SCAN+rVV10": 2.65, "PBEsol": 2.88, "rev-vdW-DF2": 2.66}, {"member": "Ta", "note": "Its own record lists doubts.", "r²SCAN+rVV10": 3.06, "PBEsol": 3.06, "rev-vdW-DF2": 2.85}, {"member": "W", "r²SCAN+rVV10": 3.61, "PBEsol": 3.56, "rev-vdW-DF2": 3.34}, {"member": "Zn", "r²SCAN+rVV10": 0.63, "PBEsol": 0.61, "rev-vdW-DF2": 0.38}], "agreement": {"margin": 0.04, "all methods": {"on_each_member's_sign": {"agree": 18, "disagree": 0}, "on_each_pair's_order": {"agree": 146, "disagree": 4, "too_close_to_tell": 3}}, "PBEsol against r²SCAN+rVV10": {"on_each_member's_sign": {"agree": 18, "disagree": 0}, "on_each_pair's_order": {"agree": 147, "disagree": 3, "too_close_to_tell": 3}, "mean_difference": 0.0883, "mean_absolute_difference_as_percent_of_the_mean_size": 6.5, "mean_absolute_difference_in_changes_between_members_as_percent_of_their_mean_size": 13.2}, "rev-vdW-DF2 against r²SCAN+rVV10": {"on_each_member's_sign": {"agree": 17, "disagree": 0}, "on_each_pair's_order": {"agree": 129, "disagree": 4, "too_close_to_tell": 3}, "mean_difference": -0.108, "mean_absolute_difference_as_percent_of_the_mean_size": 7.3, "mean_absolute_difference_in_changes_between_members_as_percent_of_their_mean_size": 13.4}}}, {"quantity": "heaped less flat, for the whole cluster (positive if flat is lower), in eV", "methods_and_checks": ["Slab DFT in our DFT code, on the lowest flat and heaped clusters that a search with learned potentials and DFT found. Each semilocal method relaxed those, and any hybrid's or VASP's values are single points. A positive binding is a gain. One that breaks or much stretches a bond of the slab counts as reacted, and is used only where no other was found, or where most clusters react. A cluster is heaped if an atom sits on top of others, or stands over 1.2 Å above one and clearly further from the slab, so an upright one counts. Any other is called flat, and can be tilted, puckered or even three-dimensional. Either may be a saddle. This method missed our own marks against measurements. In r²SCAN+rVV10, dimers' binding on metals had a median error of 47% (0.09 eV; always guessing the measured median gives 34%), too strong in 6 of 14, with the right sign in 10 of 11 changes over 0.1 eV. Lone atoms' binding, nearly all on metals, had a median error of 26% (0.53 eV; always guessing the measured median gives 15%), too strong in 21 of 26, with the right sign in 48 of 62 changes over 0.1 eV. Whether the flat cluster of six is the lower gave the observed wetting in 50 of 59 pairs, and wrongly said 'wets' in 9 and 'does not wet' in 0, while guessing that metals alone are wetted gets 50. No nitride, silica or passivated face was among these. The search can miss a form's lowest cluster, and the slab, its mesh or a sheet's cell can be too small. A search of twice the effort from another seed, on 25 random pairs whose surface mostly stays intact, ended over 0.1 eV lower for 8 of 129 structures and as much higher for 1 (by at most 1.2 eV, or 11% of that one's binding against free atoms). It found 6 forms that the first hadn't, and missed 3. With a denser mesh (and a metal one layer thicker) or a wider sheet, the binding per atom of 12 clusters of four against free atoms moved by at most 0.09 eV (2%). Heaped less flat moved by at most 0.11 eV (10% of its mean size), but for one case whose new search missed the lowest heap, by 2.0 eV."], "members": [{"member": "Au", "r²SCAN+rVV10": 0.93, "PBEsol": 0.96, "rev-vdW-DF2": 0.83, "HSE06+D3(BJ)": 0.91}, {"member": "In", "note": "Its own record lists doubts.", "r²SCAN+rVV10": 1.02, "PBEsol": 1.03, "HSE06+D3(BJ)": 0.93}, {"member": "Ir", "r²SCAN+rVV10": 1.63, "PBEsol": 1.69, "rev-vdW-DF2": 1.63, "HSE06+D3(BJ)": 1.7}, {"member": "Mo", "r²SCAN+rVV10": 1.78, "PBEsol": 2.12, "HSE06+D3(BJ)": 1.8}, {"member": "Pt", "note": "Its own record lists doubts.", "r²SCAN+rVV10": 1.86, "PBEsol": 1.91, "rev-vdW-DF2": 1.74, "HSE06+D3(BJ)": 2.02}, {"member": "Re", "note": "In PBEsol and rev-vdW-DF2 its lone adatom is another, from a wider search. Its own record lists doubts.", "r²SCAN+rVV10": 1.33, "PBEsol": 1.44, "rev-vdW-DF2": 1.35, "HSE06+D3(BJ)": 1.42}, {"member": "Zn", "r²SCAN+rVV10": 0.52, "PBEsol": 0.51, "HSE06+D3(BJ)": 0.47}], "agreement": {"margin": 0.05, "all methods": {"on_each_member's_sign": {"agree": 7, "disagree": 0}, "on_each_pair's_order": {"agree": 19, "disagree": 1, "too_close_to_tell": 1}}, "PBEsol against r²SCAN+rVV10": {"on_each_member's_sign": {"agree": 7, "disagree": 0}, "on_each_pair's_order": {"agree": 20, "disagree": 1}, "mean_difference": 0.0843, "mean_absolute_difference_as_percent_of_the_mean_size": 6.7, "mean_absolute_difference_in_changes_between_members_as_percent_of_their_mean_size": 20.2}, "HSE06+D3(BJ) against r²SCAN+rVV10": {"on_each_member's_sign": {"agree": 7, "disagree": 0}, "on_each_pair's_order": {"agree": 20, "disagree": 0, "too_close_to_tell": 1}, "mean_difference": 0.0257, "mean_absolute_difference_as_percent_of_the_mean_size": 5.5, "mean_absolute_difference_in_changes_between_members_as_percent_of_their_mean_size": 17.7}, "rev-vdW-DF2 against r²SCAN+rVV10": {"on_each_member's_sign": {"agree": 4, "disagree": 0}, "on_each_pair's_order": {"agree": 6, "disagree": 0}, "mean_difference": -0.05, "mean_absolute_difference_as_percent_of_the_mean_size": 4.2, "mean_absolute_difference_in_changes_between_members_as_percent_of_their_mean_size": 16.8}}}]}